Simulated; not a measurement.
{"material": "a (111) superlattice of perovskite CaTiO₃ and CaZrO₃, with 1 and 1 planes of cations in turn, stress-free", "wanted": "its energy against competing phases", "series": ["a (hkl) superlattice of perovskite CaTiO₃ and CaZrO₃, with 1 and 1 planes of cations in turn, stress-free: the layers' plane changes", "a (111) superlattice of perovskite CaTiO₃ and another oxide, with 1 and 1 planes of cations in turn, stress-free: that oxide changes", "a (111) superlattice of perovskite CaTiO₃ and CaZrO₃, stress-free: the number of planes of each changes"], "method": "Plane-wave PAW DFT in VASP 6.6.1 (a patched build, r10), at 0 K and without spin, in a neutral periodic cell, Ca₈Ti₄Zr₄O₂₄. It has a cutoff of 600 eV, mostly the GW potentials, a correction for Pulay stress, and 8 k-points, moved a quarter of a step off Γ. The learned potential PET-MAD searched for distortions from 34 shaken starts, and PBEsol relaxed its lowest minimum. Each functional relaxed the atoms and the lattice itself, and went on downhill wherever a vibration at Γ was unstable, alone or with a strain, whose stiffness was taken from the learned potential. So only distortions with this cell's period were tried. Each other phase has its own search and relaxations, in a cell and on a k-mesh of its own. HSE06's energies are for the r²SCAN+rVV10 structures, as PBEsol's on a fine k-mesh plus the hybrid's change from it on a coarse one.", "definitions": "A formula unit is that of the undoped host, CaTiO₃, with its share of any added or missing atoms. Energies have no zero-point or thermal part, and no surfaces. A cell's framework is the bonds of the cations on Ti's sites, up to 1.3 times each one's mean length. The cell counts as its phase while it keeps most of the ideal framework's bonds, gains few others, and keeps roughly its shape, so it may be tilted, distorted, or rebuilt around a dopant. Coordinations are Hoppe's effective ones. Other compounds of these elements, which weren't tried, may lie lower.", "known_errors": ["These energies have no check against measurements for such oxides.", "No superlattice has a check against measurements.", "In four cases, finer k-meshes moved these energies by up to 1.5 meV per formula unit (6% of that difference), and HSE06's by up to 4 meV (1% of that one).", "The learned potential slightly favours polar forms. Of the first 135 cells that were searched again from another seed, two ended lower, by 1 and 4 meV per formula unit. "], "a_formula_unit_could_split_into": {"perovskite CaTiO₃": 0.5, "perovskite CaZrO₃": 0.5}, "its energy over the compounds into which it could split, in meV per formula unit": {"r²SCAN+rVV10": 65.0, "PBEsol": 61.0, "LDA": 65.4, "HSE06": 60.3, "methods_agree_on_the_sign": "yes"}, "each_phase_in_r²SCAN+rVV10": {"perovskite": {"space_group": "P2_1/c", "a_b_c_A": [3.911, 3.911, 3.899], "volume_per_formula_unit_A3": 59.61, "mean_bond_A_and_coordination": {"Ca": [2.45, 6.9], "Zr": [2.086, 6.0], "Ti": [1.966, 6.0]}, "framework's_bonds": {"ideal": 48, "lost": 0, "new": 0}, "largest_shift_from_an_ideal_site_A": 0.55, "HSE06_gap_eV": 4.62}, "perovskite CaTiO₃": {"space_group": "Pnma", "a_b_c_A": [3.813, 3.813, 3.802], "volume_per_formula_unit_A3": 55.25, "mean_bond_A_and_coordination": {"Ca": [2.462, 7.7], "Ti": [1.953, 6.0]}, "framework's_bonds": {"ideal": 24, "lost": 0, "new": 0}, "largest_shift_from_an_ideal_site_A": 0.44, "HSE06_gap_eV": 3.97}, "perovskite CaZrO₃": {"space_group": "Pnma", "a_b_c_A": [4.003, 4.003, 3.995], "volume_per_formula_unit_A3": 63.97, "mean_bond_A_and_coordination": {"Ca": [2.438, 6.3], "Zr": [2.098, 6.0]}, "framework's_bonds": {"ideal": 24, "lost": 0, "new": 0}, "largest_shift_from_an_ideal_site_A": 0.65, "HSE06_gap_eV": 5.68}}, "run_times": ["a search with the learned potential PET-MAD, 3 runs (20 to 40 atoms): 64 to 201 s each on 16 vCPUs (AMD EPYC).", "PBEsol relaxation in VASP, 2 runs (40 atoms): 131 to 319 s each on 32 vCPUs (AMD EPYC).", "PBEsol forces on displaced atoms in VASP, 3 runs (40 atoms): 1,052 to 1,553 s each on 32 vCPUs (AMD EPYC).", "r²SCAN+rVV10 relaxation in VASP (40 atoms): 1,517 s on 32 vCPUs (AMD EPYC).", "PBEsol permittivity and Born charges by perturbation theory in VASP, 2 runs (40 atoms): 2,235 to 7,166 s each on 32 vCPUs (AMD EPYC).", "r²SCAN+rVV10 forces on displaced atoms in VASP, 4 runs (40 atoms): 662 to 1,369 s each on 32 vCPUs (AMD EPYC, Intel Xeon).", "r²SCAN+rVV10 relaxation under constant forces in VASP (40 atoms): 955 s on 32 vCPUs (AMD EPYC).", "r²SCAN+rVV10 levels on a fine mesh in VASP (40 atoms): 1,364 s on 32 vCPUs (AMD EPYC).", "PBEsol relaxation under constant forces in VASP (40 atoms): 444 s on 32 vCPUs (AMD EPYC).", "PBEsol levels on a fine mesh in VASP, 2 runs (40 atoms): 302 to 477 s each on 32 vCPUs (AMD EPYC, Intel Xeon).", "LDA relaxation in VASP (40 atoms): 287 s on 32 vCPUs (AMD EPYC).", "LDA forces on displaced atoms in VASP, 3 runs (40 atoms): 190 to 1,516 s each on 32 vCPUs (AMD EPYC, Intel Xeon).", "LDA permittivity and Born charges by perturbation theory in VASP (40 atoms): 1,171 s on 32 vCPUs (AMD EPYC).", "LDA relaxation under constant forces in VASP (40 atoms): 202 s on 32 vCPUs (Intel Xeon).", "LDA levels on a fine mesh in VASP (40 atoms): 601 s on 32 vCPUs (AMD EPYC).", "HSE06 single point in VASP, 3 runs (20 to 40 atoms): 455 to 1,323 s each on 32 vCPUs (AMD EPYC).", "dielectric-dependent hybrid single point in VASP (40 atoms): 1,144 s on 32 vCPUs (AMD EPYC).", "PBEsol relaxation in VASP, 4 runs (20 atoms): 86 to 145 s each on 16 vCPUs (AMD EPYC, Intel Xeon).", "PBEsol forces on displaced atoms in VASP, 4 runs (20 atoms): 560 to 636 s each on 16 vCPUs (AMD EPYC).", "r²SCAN+rVV10 relaxation in VASP, 2 runs (20 atoms): 630 to 686 s each on 16 vCPUs (AMD EPYC).", "PBEsol permittivity and Born charges by perturbation theory in VASP, 2 runs (20 atoms): 764 to 872 s each on 16 vCPUs (AMD EPYC).", "r²SCAN+rVV10 forces on displaced atoms in VASP, 5 runs (20 atoms): 498 to 1,066 s each on 16 vCPUs (AMD EPYC, Intel Xeon).", "LDA relaxation in VASP, 2 runs (20 atoms): 141 to 154 s each on 16 vCPUs (AMD EPYC).", "LDA forces on displaced atoms in VASP, 3 runs (20 atoms): 151 to 623 s each on 16 vCPUs (AMD EPYC).", "PBEsol levels on a fine mesh in VASP, 2 runs (20 atoms): 107 to 126 s each on 16 vCPUs (AMD EPYC, Intel Xeon)."]}